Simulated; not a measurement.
{"material": "P2₁3 RuSi(110) on F-43m CdTe(110)", "family": "junctions of semiconductors and insulators", "design": {"substrate": "CdTe", "film": "RuSi", "fit": 1}, "method": "One abrupt interface between two stoichiometric slabs in vacuum, at 0 K, with the film strained to the substrate. Indices are on the axes of each space group's standard setting. Each crystal was relaxed beforehand in r²SCAN+rVV10 in VASP. The learned potential PET-MAD ranked its faces and endings, and with D3 chose the arrangement, and but for magnetic metals and some other magnets set the film's thinning and inner displacements and each slab's far face, which DFT holds as they are. r²SCAN+rVV10 in our DFT code (PAW, 480 eV, dipole correction) relaxed up to 6 Å on each side of the interface, and the same atoms of each slab alone, for up to three pairs of endings. The values are those of the pair with the highest work of separation less the cost of its two cuts, which is the potential's less what the bare slabs gain in DFT. Band edges are those of the unstrained bulk crystals in HSE06, plus any spin–orbit shift from r²SCAN in VASP, lined up by the atoms' potentials in each slab's middle, and followed to the interface along any field there.", "check_against_measurements": {"summary": "The valence offsets were compared with published measurements on 103 pairs, whatever face was measured, and the conduction offsets on 40, many of them derived from measured gaps. They were 0.91 and 0.93 eV off (root mean square). Half of the valence offsets were within 0.38 eV, but 19 missed by over 1 eV, and the worst by 3.9 eV. Sorted afterwards, those with a face that is said to be made neutral by a partly filled plane, or with a warning of a field, did no better than predicting no change, and those with a gap of over 6 eV were about 1.2 eV off. The work and the dipole are unchecked. About a fifth of the library was added after this comparison: most of its magnets, ordered alloys and semimetals, every crystal of over 24 atoms, and those with Pr, Nd or a noble gas.", "properties": {"valence offset": {"bar": "missed, with a mean error in a change of 0.92 eV, against a bar of 0.35 and 1.76 for predicting no change", "least_change_taken_as_resolved": "0.95 eV"}, "conduction offset": {"bar": "missed, with a mean error in a change of 0.70 eV, against a bar of 0.35 and 1.42 for predicting no change", "least_change_taken_as_resolved": "0.95 eV"}}}, "known_limit": "Our DFT code often warns that a k-mesh, which is shifted off Γ, lacks the crystal's symmetry. For 107 bulk crystals with that warning, the HSE06 gaps were within 0.1 eV of VASP's. Its effect on the slabs is untested.", "warnings": ["Nothing tests how far the two crystals would react in time, or whether this interface could be grown. Other faces, endings or oxygen contents can give very different values."], "caution": "Some of these results are doubtful; see the notes after them.", "substrate": {"formula": "CdTe", "space_group": "F-43m", "lattice_lengths_A": [6.527, 6.527, 6.527], "face": "(110)", "cells_in_the_ending": 1, "outer_planes_before_relaxing": "CdTe, CdTe at 2.3 Å", "on_the_relaxed_bare_face": "each element's outermost atom lies at a depth of 0.0 Å for Te and 0.8 Å for Cd", "hse06_gap_eV": 1.29, "r2scan_rvv10_gap_without_spin_orbit_coupling_eV": 1.17, "spin_orbit_coupling_included": true, "bare_ionisation_energy_eV": 5.45, "bare_electron_affinity_eV": 4.16}, "film": {"formula": "RuSi", "space_group": "P2_13", "lattice_lengths_A": [4.701, 4.701, 4.701], "face": "(110)", "cells_in_the_ending": 1, "outer_planes_before_relaxing": "Si, RuSi at 0.6 Å, Ru₂ at 1.4 Å, RuSi at 2.2 Å", "on_the_relaxed_bare_face": "each element's outermost atom lies at a depth of 0.0 Å for Si and 0.6 Å for Ru", "note": "The lattice lengths are the unstrained crystal's, and the bare levels the strained film's.", "hse06_gap_eV": 0.7, "r2scan_rvv10_gap_without_spin_orbit_coupling_eV": 0.3, "spin_orbit_coupling_included": true, "bare_ionisation_energy_eV": 5.55, "bare_electron_affinity_eV": 4.86}, "fit": "1 cell of RuSi(110) on 1 of CdTe(110), with [001] along [1-10], in 30.1 Å² and 76 atoms; the film is strained by −1.8% and −1.8% in the plane and +1.6% along its normal", "values": {"valence_offset_eV": 1.09, "conduction_offset_eV": 0.5, "work_of_separation_J_per_m2": 1.52, "shortest_distance_across_A": 2.75, "interface_dipole_eV": 1.2, "alignment": "staggered (type II), with the lower conduction edge in CdTe and the higher valence edge in RuSi"}, "standard_errors": {"valence_offset_eV": 0.2, "conduction_offset_eV": 0.2, "interface_dipole_eV": 0.2}, "definitions": {"valence_offset_eV": "The film's valence edge less the substrate's.", "conduction_offset_eV": "The film's conduction edge less the substrate's.", "work_of_separation_J_per_m2": "The energy to part the interface into two relaxed slabs, with the film still strained.", "shortest_distance_across_A": "The shortest distance between an atom of the substrate and one of the film.", "interface_dipole_eV": "How far joining raises the film's levels against the substrate's, from where a common vacuum level puts them.", "standard_errors": "Rough allowances for tied endings, a field in a slab, charge in r²SCAN's bands or a semimetal's gap on the k-mesh. They aren't statistical, and leave out the method's own error."}, "search": ["the learned potential PET-MAD, with D3's dispersion, relaxed 32 placings, and has a work of separation of 1.54 J/m² for this one", "CdTe ends, before relaxing and in one cell of its face, in CdTe, CdTe at 2.3 Å", "RuSi ends, before relaxing and in one cell of its face, in Si, RuSi at 0.6 Å, Ru₂ at 1.4 Å, RuSi at 2.2 Å", "RuSi is chiral, and the search may have laid it in either hand"], "other_endings": [], "bonding": "shortest distance across 2.75 Å (Ru–Te, the film's atom first); contacts within 1.17 times their covalent radii and 0.7 Å of both atoms' shortest: Ru–Te 6.6 per nm² at 2.75–2.84 Å, Ru–Cd 10.0 per nm² at 2.77–3.17 Å, Si–Cd 3.3 per nm² at 2.89 Å, Si–Te 3.3 per nm² at 2.91 Å", "structure": {"cell_A": [[4.615, 0.0, 0.0], [0.0, 6.527, 0.0], [0.0, 0.0, 60.48]], "symbols": "Cd Te Cd Te Cd Te Cd Te Cd Te Cd Te Cd Te Cd Te Cd Te Cd Te Si Ru Si Ru Ru Ru Si Si Si Ru Si Ru Ru Ru Si Si Si Ru Si Ru Ru Ru Si Si Si Ru Si Ru Ru Ru Si Si Si Ru Si Ru Ru Ru Si Si Si Ru Si Ru Ru Ru Si Si Si Ru Si Ru Ru Ru Si Si", "substrate_atoms": 20, "positions_from_the_learned_potential_A": [[2.3, 3.73, 8.41], [4.61, 5.04, 7.6], [4.61, 6.46, 10.02], [2.3, 1.58, 10.15], [2.31, 3.26, 12.41], [0.0, 4.9, 12.41], [0.0, 6.53, 14.72], [2.31, 1.63, 14.72], [2.31, 3.26, 17.02], [0.0, 4.9, 17.02], [0.0, 0.0, 19.33], [2.31, 1.63, 19.33], [2.31, 3.26, 21.64], [0.0, 4.9, 21.64], [0.0, 0.0, 23.95], [2.31, 1.63, 23.95], [2.38, 3.36, 26.12], [0.07, 4.97, 26.31], [3.71, 5.67, 28.89], [2.43, 1.69, 28.57], [3.48, 2.53, 52.88], [1.2, 3.11, 52.36], [2.55, 5.07, 52.24], [0.22, 5.6, 51.61], [2.55, 0.81, 51.46], [3.55, 3.33, 50.63], [0.29, 1.34, 50.88], [1.14, 4.01, 50.11], [3.44, 5.74, 49.65], [1.2, 6.44, 49.05], [2.59, 1.81, 49.05], [0.15, 2.41, 48.24], [2.46, 4.06, 48.14], [3.53, 0.03, 47.35], [0.28, 4.64, 47.36], [1.11, 0.78, 46.77], [3.42, 2.43, 46.27], [1.22, 3.18, 45.69], [2.58, 5.1, 45.68], [0.14, 5.68, 44.87], [2.45, 0.79, 44.79], [3.53, 3.29, 43.97], [0.28, 1.37, 43.98], [1.11, 4.05, 43.4], [3.42, 5.69, 42.89], [1.22, 6.45, 42.31], [2.58, 1.84, 42.3], [0.14, 2.42, 41.5], [2.45, 4.06, 41.41], [3.53, 0.03, 40.6], [0.28, 4.64, 40.6], [1.11, 0.78, 40.02], [3.42, 2.43, 39.51], [1.22, 3.18, 38.93], [2.58, 5.1, 38.93], [0.14, 5.68, 38.12], [2.45, 0.79, 38.04], [3.53, 3.29, 37.22], [0.28, 1.37, 37.23], [1.11, 4.05, 36.64], [3.42, 5.69, 36.14], [1.22, 6.45, 35.56], [2.58, 1.84, 35.55], [0.16, 2.42, 34.77], [2.47, 4.07, 34.66], [3.52, 0.06, 33.86], [0.28, 4.66, 33.87], [1.14, 0.75, 33.26], [3.44, 2.49, 32.79], [1.22, 3.17, 32.23], [2.61, 5.14, 32.11], [0.23, 5.7, 31.45], [2.56, 0.88, 31.28], [3.55, 3.33, 30.44], [0.32, 1.41, 30.69], [1.21, 4.08, 30.05]], "relaxed_positions_A": [[2.3, 3.73, 8.41], [4.61, 5.04, 7.6], [4.61, 6.46, 10.02], [2.3, 1.58, 10.15], [2.31, 3.26, 12.41], [0.0, 4.9, 12.41], [0.0, 6.53, 14.72], [2.31, 1.63, 14.72], [2.31, 3.26, 17.02], [0.0, 4.9, 17.02], [0.0, 0.0, 19.33], [2.31, 1.63, 19.33], [2.31, 3.26, 21.64], [0.0, 4.9, 21.64], [0.0, 0.0, 23.95], [2.31, 1.63, 23.95], [2.4, 3.36, 26.14], [0.08, 4.97, 26.3], [3.64, 5.67, 28.92], [2.39, 1.69, 28.59], [3.5, 2.57, 52.89], [1.22, 3.15, 52.37], [2.57, 5.11, 52.25], [0.24, 5.64, 51.62], [2.57, 0.85, 51.47], [3.57, 3.37, 50.64], [0.31, 1.38, 50.89], [1.16, 4.05, 50.12], [3.46, 5.78, 49.66], [1.22, 6.48, 49.05], [2.61, 1.85, 49.06], [0.17, 2.45, 48.24], [2.48, 4.1, 48.14], [3.55, 0.07, 47.36], [0.3, 4.68, 47.36], [1.13, 0.82, 46.78], [3.44, 2.47, 46.27], [1.24, 3.22, 45.69], [2.6, 5.14, 45.69], [0.16, 5.72, 44.88], [2.47, 0.83, 44.8], [3.55, 3.33, 43.98], [0.3, 1.41, 43.99], [1.13, 4.09, 43.4], [3.44, 5.73, 42.9], [1.24, 6.49, 42.32], [2.6, 1.88, 42.31], [0.16, 2.46, 41.5], [2.47, 4.1, 41.42], [3.55, 0.07, 40.6], [0.3, 4.68, 40.61], [1.13, 0.82, 40.03], [3.44, 2.47, 39.52], [1.24, 3.22, 38.94], [2.6, 5.14, 38.93], [0.16, 5.72, 38.13], [2.47, 0.83, 38.04], [3.55, 3.33, 37.23], [0.3, 1.41, 37.24], [1.13, 4.09, 36.65], [3.44, 5.73, 36.14], [1.24, 6.49, 35.56], [2.6, 1.88, 35.56], [0.17, 2.45, 34.76], [2.48, 4.1, 34.68], [3.53, 0.07, 33.87], [0.31, 4.7, 33.88], [1.14, 0.79, 33.27], [3.45, 2.51, 32.8], [1.24, 3.23, 32.24], [2.63, 5.18, 32.13], [0.23, 5.74, 31.44], [2.54, 0.91, 31.32], [3.56, 3.35, 30.44], [0.34, 1.43, 30.65], [1.2, 4.12, 30.03]], "largest_force_eV_per_A": 0.077}, "notes_on_the_results": {"warnings": ["Alone, the slab of RuSi has states deep in its gap, as a face that isn't fully reconstructed does. Its bare levels, the dipole and the work may therefore be far from a real surface's, and so may the line-up where the crystals hardly bond.", "In r²SCAN's narrower gaps the two crystals' bands overlap, so charge that passes between them may make the offsets too small.", "The joined cell has rearranged, moving an atom of Cd in CdTe by 1.4 Å, and another search could end elsewhere."]}, "run_times": ["structure search with the learned potential PET-MAD and D3 (76 atoms): 185 s on 16 vCPUs (Intel Xeon).", "r²SCAN+rVV10 potentials and edges of a bulk crystal in our DFT code, 2 runs (2 to 8 atoms): 4 to 6 s each on 16 vCPUs (AMD EPYC).", "HSE06 band edges of a bulk crystal in our DFT code, 2 runs (2 to 8 atoms): 9 s each on 16 vCPUs (AMD EPYC).", "r²SCAN+rVV10 relaxation of a slab in our DFT code, 3 runs (20 to 76 atoms): 17 to 774 s each on 16 vCPUs (AMD EPYC, Intel Xeon).", "r²SCAN+rVV10 single point of a slab in our DFT code, 3 runs (20 to 76 atoms): 32 to 232 s each on 16 vCPUs (Intel Xeon)."]}